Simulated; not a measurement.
{"formula": "TaNbP2", "space_group": "Imm2", "property": "orbital make-up of the electronic states", "method": {"name": "r²SCAN, with Löwdin's projections of the states", "program": "our DFT code", "known_error": "In our tests on 61 crystals, our DFT code and VASP agreed within 0.05 eV on a centre and 1 point on a share nine times in ten, but another choice of orbitals often changes a share by 10 to 60% of itself, and typically moves a centre by 0.1 eV, or by 0.3 for an early metal's d and 0.7 for a metal's p."}, "notes": ["Our DFT code projects the states on free atoms' orbitals, made orthogonal by Löwdin's method, and our own script averages over energy, so counts and shares are approximate.", "A shell's centre is the mean energy of the middle 80% of its filled states, over all its element's atoms, and its marks are the means around their 10% and 90% points. Its count includes its share of the bonds, so a formally empty shell has one too.", "Energies are from the Fermi level, and states are counted down to −17 eV. A shell may have gaps between its marks, so its centre is a mean and needn't be a level. Weight in a distant band can pull a mark far out, and the centre too.", "Densities of states are of both spins, and are converged to about 5%, except beside narrow peaks and in dips. Those at the Fermi level are averaged over about 0.1 eV, so beside a steep edge they take in its tail.", "The rest of the states lies in shells that aren't named, such as most elements' outer s, or in no orbital, as between the atoms. Most metals' empty p shells aren't projected on, so their neighbours' counts and shares take in part of that weight.", "These states are calculated without spin–orbit coupling, which would split Ta 5d."], "structure": {"cell": {"a": 3.327, "b": 3.337, "c": 11.42}, "sites": [["Ta", "2a", 0, 0, 0], ["Nb", "2b", 0, 0.5, 0.2502], ["P", "2a", 0, 0, 0.5827], ["P", "2b", 0, 0.5, 0.8336]], "relaxed_in": "r²SCAN", "starting_structure": "a guess, made by putting other elements into another crystal's structure, and relaxing or resizing it with learned potentials"}, "values": {"filled_shells": {"Ta 5d": {"electrons_per_atom": 4.1, "centre_eV": -3.08, "lower_mark_eV": null, "upper_mark_eV": -0.8}, "Nb 4d": {"electrons_per_atom": 4.4, "centre_eV": -2.94, "lower_mark_eV": null, "upper_mark_eV": -0.8}, "P 3p": {"electrons_per_atom": 3.6, "centre_eV": -4.14, "lower_mark_eV": -6.3, "upper_mark_eV": -2.1}}, "states_at_the_fermi_level_per_eV_per_atom": 0.045, "mean_states_per_eV_per_atom_in_ranges_from_the_fermi_level": {"−1.5 to 0 eV": 0.55, "−0.3 to 0 eV": 0.081, "0 to 0.3 eV": 0.13, "0 to 1.5 eV": 0.36}, "shares_at_the_fermi_level_percent": {"Nb 4d": 47, "Ta 5d": 39, "P 3p": 10, "the rest": 4}, "states_at_the_fermi_level_per_eV_per_atom_of_its_element": {"Ta 5d": 0.07, "Nb 4d": 0.084, "P 3p": 0.009}}, "ground_state": {"method": "r²SCAN", "program": "our DFT code", "energy_above_hull_meV_per_atom": 0, "magnetic_order": "none"}, "notes_on_the_results": {"notes": ["Part of Ta 5d lies far down, among the s bands, which pull its lower mark down to −8.3 eV, so that isn't given as a value.", "Part of Nb 4d lies far down, among the s bands, which pull its lower mark down to −8.0 eV, so that isn't given as a value.", "Within 1.5 eV of the Fermi level the density of states, per eV and atom and averaged over about 0.1 eV, is highest (0.98) at −0.75 eV. It stays above half of that from −1.73 to −0.58 eV, which reaches beyond those 1.5 eV. Within 1.5 eV of the Fermi level it is lowest (0.034) at −0.05 eV."]}, "run_times": {"this_property": ["Our DFT code, r²SCAN single point with density of states (4 atoms, 11×11×11 k-mesh, 21×21×21 k-mesh for the density of states): 21 s on 16 vCPUs (AMD EPYC)."]}}